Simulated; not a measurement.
{"material": "F-43m CdS(111)A on P-3m1 Ge₂Sb₂Te₅(0001)", "family": "junctions of semiconductors and insulators", "design": {"substrate": "Ge2Sb2Te5", "film": "CdS F-43m", "fit": 1}, "method": "One abrupt interface between two stoichiometric slabs in vacuum, at 0 K, with the film strained to the substrate. Indices are on the axes of each space group's standard setting. Each crystal was relaxed beforehand in r²SCAN+rVV10 in VASP. The learned potential PET-MAD ranked its faces and endings, and with D3 chose the arrangement, and but for magnetic metals and some other magnets set the film's thinning and inner displacements and each slab's far face, which DFT holds as they are. r²SCAN+rVV10 in our DFT code (PAW, 480 eV, dipole correction) relaxed up to 6 Å on each side of the interface, and the same atoms of each slab alone, for up to three pairs of endings. The values are those of the pair with the highest work of separation less the cost of its two cuts, which is the potential's less what the bare slabs gain in DFT. Band edges are those of the unstrained bulk crystals in HSE06, plus any spin–orbit shift from r²SCAN in VASP, lined up by the atoms' potentials in each slab's middle, and followed to the interface along any field there.", "check_against_measurements": {"summary": "The valence offsets were compared with published measurements on 103 pairs, whatever face was measured, and the conduction offsets on 40, many of them derived from measured gaps. They were 0.91 and 0.93 eV off (root mean square). Half of the valence offsets were within 0.38 eV, but 19 missed by over 1 eV, and the worst by 3.9 eV. Sorted afterwards, those with a face that is said to be made neutral by a partly filled plane, or with a warning of a field, did no better than predicting no change, and those with a gap of over 6 eV were about 1.2 eV off. The work and the dipole are unchecked. About a fifth of the library was added after this comparison: most of its magnets, ordered alloys and semimetals, every crystal of over 24 atoms, and those with Pr, Nd or a noble gas.", "properties": {"valence offset": {"bar": "missed, with a mean error in a change of 0.92 eV, against a bar of 0.35 and 1.76 for predicting no change", "least_change_taken_as_resolved": "0.95 eV"}, "conduction offset": {"bar": "missed, with a mean error in a change of 0.70 eV, against a bar of 0.35 and 1.42 for predicting no change", "least_change_taken_as_resolved": "0.95 eV"}}}, "known_limit": "Our DFT code often warns that a k-mesh, which is shifted off Γ, lacks the crystal's symmetry. For 107 bulk crystals with that warning, the HSE06 gaps were within 0.1 eV of VASP's. Its effect on the slabs is untested.", "warnings": ["Spin–orbit coupling may close or invert Ge₂Sb₂Te₅'s gap, which these edges don't allow for, so they may be out by a few tenths of an eV.", "Ge₂Sb₂Te₅ is a small ordered cell, which stands for a crystal whose mixed atoms are usually disordered. Its gap and band edges may differ from a random one's by a few tenths of an eV.", "Nothing tests how far the two crystals would react in time, or whether this interface could be grown. Other faces, endings or oxygen contents can give very different values."], "caution": "Some of these results are doubtful; see the notes after them.", "substrate": {"formula": "Ge2Sb2Te5", "space_group": "P-3m1", "lattice_lengths_A": [4.243, 4.243, 17.33], "face": "(0001)", "cells_in_the_ending": 1, "outer_planes_before_relaxing": "Te, Sb at 1.7 Å", "on_the_relaxed_bare_face": "each element's outermost atom lies at a depth of 0.0 Å for Te, 1.7 Å for Sb and 5.4 Å for Ge", "hse06_gap_eV": 0.33, "r2scan_rvv10_gap_without_spin_orbit_coupling_eV": 0.37, "spin_orbit_coupling_included": true, "bare_ionisation_energy_eV": 4.68, "bare_electron_affinity_eV": 4.35}, "film": {"formula": "CdS", "space_group": "F-43m", "lattice_lengths_A": [5.862, 5.862, 5.862], "face": "(111)A", "cells_in_the_ending": 4, "outer_planes_before_relaxing": "Cd₃, S₄ at 0.8 Å", "on_the_relaxed_bare_face": "each element's outermost atom lies at a depth of 0.0 Å for Cd and 0.1 Å for S", "note": "The lattice lengths are the unstrained crystal's, and the bare levels the strained film's.", "hse06_gap_eV": 2.11, "r2scan_rvv10_gap_without_spin_orbit_coupling_eV": 1.5, "spin_orbit_coupling_included": true, "bare_ionisation_energy_eV": 5.98, "bare_electron_affinity_eV": 3.87}, "fit": "4 cells of CdS(111)A on 4 of Ge₂Sb₂Te₅(0001), with [1-10] along [11-20], in 62.4 Å² and 128 atoms; the film is strained by +2.4% and +2.4% in the plane and −2.3% along its normal", "values": {"valence_offset_eV": -0.8, "conduction_offset_eV": 0.98, "work_of_separation_J_per_m2": 0.37, "shortest_distance_across_A": 3.14, "interface_dipole_eV": 0.5, "alignment": "straddling (type I), with the lower conduction edge in Ge₂Sb₂Te₅ and the higher valence edge in Ge₂Sb₂Te₅"}, "standard_errors": {"valence_offset_eV": 0.05, "conduction_offset_eV": 0.05, "interface_dipole_eV": 0.05}, "definitions": {"valence_offset_eV": "The film's valence edge less the substrate's.", "conduction_offset_eV": "The film's conduction edge less the substrate's.", "work_of_separation_J_per_m2": "The energy to part the interface into two relaxed slabs, with the film still strained.", "shortest_distance_across_A": "The shortest distance between an atom of the substrate and one of the film.", "interface_dipole_eV": "How far joining raises the film's levels against the substrate's, from where a common vacuum level puts them.", "standard_errors": "Rough allowances for tied endings, a field in a slab, charge in r²SCAN's bands or a semimetal's gap on the k-mesh. They aren't statistical, and leave out the method's own error."}, "search": ["the learned potential PET-MAD, with D3's dispersion, relaxed 32 placings of 2 pairs of endings, and has a work of separation of 0.40 J/m² for this one", "Ge₂Sb₂Te₅ ends, before relaxing and in one cell of its face, in Te, Sb at 1.7 Å", "CdS(111)A is made neutral by a partly filled outer plane, and ends, before relaxing and in 4 cells of its face, in Cd₃, S₄ at 0.8 Å"], "other_endings": ["in the same DFT with CdS ending in S, Cd₄ at 2.5 Å, which ranks 0.06 J/m² behind: valence offset −1.45 eV, conduction offset +0.33 eV, dipole +0.48 eV and work of separation 0.32 J/m², with a bare ionisation energy of 6.61 eV for CdS and S–Te nearest across (its joined cell's furthest atom, of S, moved 2.69 Å; less sure, for a field in a slab, a rearranged joined cell and a rearranged bare slab)"], "bonding": "shortest distance across 3.14 Å (Cd–Te, the film's atom first); contacts within 1.17 times their covalent radii and 0.7 Å of both atoms' shortest: Cd–Te 4.8 per nm² at 3.14–3.15 Å", "structure": {"cell_A": [[8.487, 0.0, 0.0], [-4.243, 7.35, 0.0], [0.0, 0.0, 69.12]], "symbols": "Te Sb Te Ge Te Ge Te Sb Te Te Sb Te Ge Te Ge Te Sb Te Te Sb Te Ge Te Ge Te Sb Te Te Sb Te Ge Te Ge Te Sb Te Te Sb Te Ge Te Ge Te Sb Te Te Sb Te Ge Te Ge Te Sb Te Te Sb Te Ge Te Ge Te Sb Te Te Sb Te Ge Te Ge Te Sb Te Cd S S S S Cd Cd Cd Cd S S S S Cd Cd Cd Cd S S S S Cd Cd Cd Cd S S S S Cd Cd Cd Cd S S S S Cd Cd Cd Cd S S S S Cd Cd Cd Cd S S S S Cd Cd Cd", "substrate_atoms": 72, "positions_from_the_learned_potential_A": [[2.12, 1.23, 6.57], [0.01, 0.0, 8.27], [0.0, 2.45, 10.29], [2.12, 1.22, 11.95], [0.0, 0.0, 13.67], [0.0, 2.45, 15.39], [2.12, 1.22, 17.05], [0.0, 0.0, 19.07], [0.0, 2.45, 20.78], [2.12, 1.22, 23.89], [0.0, 0.0, 25.59], [0.0, 2.45, 27.62], [2.12, 1.22, 29.28], [0.0, 0.0, 31.0], [0.0, 2.45, 32.72], [2.12, 1.23, 34.37], [4.24, 7.34, 36.36], [0.0, 2.46, 38.05], [0.0, 4.9, 6.57], [-2.12, 3.68, 8.27], [-2.12, 6.13, 10.29], [0.0, 4.9, 11.95], [-2.12, 3.67, 13.67], [-2.12, 6.12, 15.39], [0.0, 4.9, 17.05], [-2.12, 3.67, 19.07], [-2.12, 6.12, 20.78], [0.0, 4.9, 23.89], [-2.12, 3.67, 25.59], [-2.12, 6.12, 27.62], [0.0, 4.9, 29.28], [-2.12, 3.67, 31.0], [-2.12, 6.12, 32.72], [-0.0, 4.9, 34.38], [6.31, 3.64, 36.4], [-2.12, 6.13, 38.05], [6.37, 1.23, 6.57], [4.25, 0.0, 8.27], [4.25, 2.45, 10.29], [6.36, 1.22, 11.95], [4.24, 0.0, 13.67], [4.24, 2.45, 15.39], [6.36, 1.22, 17.05], [4.24, 0.0, 19.07], [4.24, 2.45, 20.78], [6.36, 1.22, 23.89], [4.24, 0.0, 25.59], [4.24, 2.45, 27.62], [6.36, 1.22, 29.28], [4.24, 0.0, 31.0], [4.24, 2.45, 32.72], [6.37, 1.23, 34.38], [4.24, 0.05, 36.41], [4.24, 2.45, 38.19], [4.25, 4.9, 6.57], [2.13, 3.68, 8.27], [2.12, 6.13, 10.29], [4.24, 4.9, 11.95], [2.12, 3.67, 13.67], [2.12, 6.12, 15.39], [4.24, 4.9, 17.05], [2.12, 3.67, 19.07], [2.12, 6.12, 20.78], [4.24, 4.9, 23.89], [2.12, 3.67, 25.59], [2.12, 6.12, 27.62], [4.24, 4.9, 29.28], [2.12, 3.67, 31.0], [2.12, 6.12, 32.72], [4.24, 4.9, 34.37], [2.16, 3.64, 36.4], [2.12, 6.13, 38.05], [-2.09, 6.16, 62.55], [4.46, 5.01, 61.26], [-0.09, 5.02, 61.29], [2.18, 1.07, 61.27], [6.43, 1.25, 61.57], [4.41, 2.41, 60.66], [-0.05, 2.41, 60.65], [-2.02, 6.13, 59.86], [2.19, 6.28, 60.65], [4.3, 2.48, 58.04], [0.06, 2.48, 58.04], [-2.07, 6.15, 57.48], [2.18, 6.15, 58.04], [4.3, 0.03, 57.18], [0.06, 0.03, 57.18], [-2.07, 3.7, 57.18], [2.18, 3.7, 57.18], [4.3, 0.03, 54.63], [0.06, 0.03, 54.63], [-2.07, 3.7, 54.63], [2.18, 3.7, 54.63], [0.06, 4.93, 53.87], [4.3, 4.93, 53.87], [6.42, 1.25, 53.87], [2.18, 1.25, 53.87], [0.06, 4.93, 51.32], [4.3, 4.93, 51.32], [6.42, 1.25, 51.32], [2.18, 1.25, 51.32], [0.06, 2.48, 50.57], [4.3, 2.48, 50.57], [2.18, 6.15, 50.57], [-2.07, 6.15, 50.57], [0.06, 2.48, 48.02], [4.3, 2.48, 48.02], [2.18, 6.15, 48.02], [-2.07, 6.15, 48.02], [0.06, 0.03, 47.26], [4.3, 0.03, 47.26], [2.18, 3.7, 47.26], [-2.07, 3.7, 47.26], [0.05, 0.03, 44.7], [4.29, 0.03, 44.73], [2.18, 3.7, 44.73], [-2.07, 3.71, 44.73], [4.3, 4.9, 43.92], [0.05, 4.93, 44.02], [2.19, 1.27, 43.92], [6.4, 1.26, 43.93], [4.3, 4.79, 41.39], [0.05, 4.94, 41.45], [2.3, 1.34, 41.39], [6.29, 1.34, 41.4], [0.05, 2.35, 41.19], [-2.19, 6.23, 41.19], [2.3, 6.24, 41.19]], "relaxed_positions_A": [[2.12, 1.23, 6.57], [0.01, 0.0, 8.27], [0.0, 2.45, 10.29], [2.12, 1.22, 11.95], [0.0, 0.0, 13.67], [0.0, 2.45, 15.39], [2.12, 1.22, 17.05], [0.0, 0.0, 19.07], [0.0, 2.45, 20.78], [2.12, 1.22, 23.89], [0.0, 0.0, 25.59], [0.0, 2.45, 27.62], [2.12, 1.22, 29.28], [0.0, 0.0, 31.0], [0.0, 2.45, 32.72], [2.14, 1.22, 34.39], [4.23, 7.35, 36.37], [0.02, 2.44, 38.08], [0.0, 4.9, 6.57], [-2.12, 3.68, 8.27], [-2.12, 6.13, 10.29], [0.0, 4.9, 11.95], [-2.12, 3.67, 13.67], [-2.12, 6.12, 15.39], [0.0, 4.9, 17.05], [-2.12, 3.67, 19.07], [-2.12, 6.12, 20.78], [0.0, 4.9, 23.89], [-2.12, 3.67, 25.59], [-2.12, 6.12, 27.62], [0.0, 4.9, 29.28], [-2.12, 3.67, 31.0], [-2.12, 6.12, 32.72], [0.02, 4.89, 34.39], [6.3, 3.65, 36.42], [-2.1, 6.12, 38.08], [6.37, 1.23, 6.57], [4.25, 0.0, 8.27], [4.25, 2.45, 10.29], [6.36, 1.22, 11.95], [4.24, 0.0, 13.67], [4.24, 2.45, 15.39], [6.36, 1.22, 17.05], [4.24, 0.0, 19.07], [4.24, 2.45, 20.78], [6.36, 1.22, 23.89], [4.24, 0.0, 25.59], [4.24, 2.45, 27.62], [6.36, 1.22, 29.28], [4.24, 0.0, 31.0], [4.24, 2.45, 32.72], [6.38, 1.22, 34.4], [4.23, 0.06, 36.42], [4.26, 2.44, 38.2], [4.25, 4.9, 6.57], [2.13, 3.68, 8.27], [2.12, 6.13, 10.29], [4.24, 4.9, 11.95], [2.12, 3.67, 13.67], [2.12, 6.12, 15.39], [4.24, 4.9, 17.05], [2.12, 3.67, 19.07], [2.12, 6.12, 20.78], [4.24, 4.9, 23.89], [2.12, 3.67, 25.59], [2.12, 6.12, 27.62], [4.24, 4.9, 29.28], [2.12, 3.67, 31.0], [2.12, 6.12, 32.72], [4.26, 4.89, 34.39], [2.14, 3.66, 36.42], [2.14, 6.12, 38.08], [-2.08, 6.16, 62.56], [4.46, 5.01, 61.27], [-0.09, 5.01, 61.3], [2.18, 1.07, 61.27], [6.43, 1.25, 61.58], [4.41, 2.41, 60.66], [-0.04, 2.41, 60.66], [-2.02, 6.13, 59.87], [2.19, 6.28, 60.66], [4.3, 2.48, 58.05], [0.06, 2.48, 58.05], [-2.06, 6.15, 57.49], [2.18, 6.15, 58.05], [4.3, 0.03, 57.19], [0.06, 0.03, 57.19], [-2.06, 3.7, 57.19], [2.18, 3.7, 57.19], [4.3, 0.03, 54.64], [0.06, 0.03, 54.64], [-2.06, 3.7, 54.64], [2.18, 3.7, 54.64], [0.06, 4.93, 53.88], [4.3, 4.93, 53.88], [6.42, 1.25, 53.88], [2.18, 1.25, 53.88], [0.06, 4.93, 51.33], [4.3, 4.93, 51.33], [6.42, 1.25, 51.33], [2.18, 1.25, 51.33], [0.06, 2.48, 50.57], [4.3, 2.48, 50.57], [2.18, 6.15, 50.57], [-2.06, 6.15, 50.57], [0.06, 2.48, 48.02], [4.3, 2.48, 48.02], [2.18, 6.15, 48.02], [-2.06, 6.15, 48.02], [0.06, 0.03, 47.26], [4.3, 0.03, 47.26], [2.18, 3.7, 47.26], [-2.06, 3.7, 47.26], [0.05, 0.03, 44.7], [4.3, 0.03, 44.73], [2.18, 3.7, 44.73], [-2.07, 3.7, 44.73], [4.3, 4.9, 43.92], [0.06, 4.93, 44.02], [2.2, 1.27, 43.92], [6.4, 1.27, 43.92], [4.3, 4.78, 41.39], [0.06, 4.93, 41.44], [2.3, 1.33, 41.39], [6.28, 1.33, 41.39], [0.05, 2.34, 41.22], [-2.18, 6.22, 41.22], [2.3, 6.23, 41.22]], "largest_force_eV_per_A": 0.018}, "notes_on_the_results": {"warnings": ["The slab of CdS carries a field, by which its levels are put 0.36 eV higher at the interface than in its middle. The values are less sure for that.", "CdS's bare levels, and so the dipole, are those of its partly filled plane, and may be far from a real surface's. So may the line-up, where the crystals hardly bond."]}, "run_times": ["structure search with the learned potential PET-MAD and D3 (128 atoms): 266 s on 16 vCPUs (AMD EPYC).", "r²SCAN+rVV10 potentials and edges of a bulk crystal in our DFT code, 2 runs (2 to 9 atoms): 9 to 13 s each on 16 vCPUs (AMD EPYC, Intel Xeon).", "HSE06 band edges of a bulk crystal in our DFT code, 2 runs (2 to 9 atoms): 7 to 17 s each on 16 vCPUs (AMD EPYC, Intel Xeon).", "r²SCAN+rVV10 relaxation of a slab in our DFT code, 5 runs (56 to 128 atoms): 38 to 348 s each on 16 vCPUs (AMD EPYC).", "r²SCAN+rVV10 single point of a slab in our DFT code, 5 runs (56 to 128 atoms): 80 to 537 s each on 16 vCPUs (AMD EPYC)."]}